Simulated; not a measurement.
{"formula": "Cs3Re4O4(PO4)3", "space_group": "P-43m", "property": "band gap", "method": {"name": "HSE06, without phonons or spin–orbit coupling", "program": "dft", "known_error": "We have no test on such magnets, and in our tests on 44 magnetic insulators of 3d metals HSE06 missed the measured gap by 0.7 eV on average."}, "notes": ["The least direct gap is taken within one spin.", "Spin–orbit coupling, which is left out, may change this gap.", "An atomic sphere holds only a third to three quarters of a 4d or 5d ion's spin.", "The remaining notes are on the crystal's structure and ground state.", "r²SCAN can choose the wrong magnetic order, or give one to a crystal that really has none."], "caution": "Some of these results are doubtful; see the notes after them.", "values": {"band_gap_eV": 1.45, "gap_type": "indirect", "valence_top_at": "Γ", "conduction_bottom_at": "R", "least_direct_gap_eV": 1.54, "least_direct_gap_at": "X", "band_gap_with_spin_orbit_eV": null, "sizes_of_the_largest_moments_within_atomic_spheres_μB": {"Re": 0.27}}, "structure": {"cell": {"a": 7.693}, "sites": [["Cs", "3c", 0, 0.5, 0.5], ["Re", "4e", 0.1172, 0.1172, 0.1172], ["P", "3d", 0.5, 0, 0], ["O", "4e", 0.8522, 0.8522, 0.8522], ["O", "12i", 0.1173, 0.1173, 0.3864]], "relaxed_in": "r²SCAN", "starting_structure": "a guess, made by putting other elements into another crystal's structure, and relaxing or resizing it with learned potentials"}, "ground_state": {"method": "r²SCAN", "program": "dft", "energy_above_hull_meV_per_atom": 49, "band_gap_eV": 0.5, "band_gap_with_spin_orbit_eV": 0.45, "magnetic_order": "ferromagnetic", "kind_of_order_is_decided_in_this_method": false}, "notes_on_the_results": {"notes": ["Both edges belong to the majority spin.", "HSE06 can hold up moments and open a false gap in a compound of a 4d or 5d metal that is really a metal, as many ruthenates and molybdates are.", "HSE06 with spin–orbit coupling isn't set up here for magnets. The change that the coupling makes in r²SCAN would leave a gap of 1.40 eV, but what it does to this partly filled shell there needn't hold in HSE06.", "The remaining notes are on the crystal's structure and ground state.", "The magnetic order is undecided, since the lowest states are too close to rank with confidence.", "A distortion to a lower symmetry strains the crystal by up to 1.0% and shifts atoms by up to 0.04 Å, which is averaged out in the structure that is given."]}, "run_times": {"this_property": ["HSE06 single point with band energies (26 atoms, 3×3×3 k-mesh, bands at 5 k-points, spin-polarised): 2.0 min on 16 vCPUs (Intel Xeon)."]}}